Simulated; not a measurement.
{"subject": "a clean grain boundary", "material": "Ge (diamond)", "boundary": "Σ75 (7-51)[11-2] symmetric tilt boundary", "method": "Plane-wave PAW DFT in our DFT code, at 0 K, without vibrations or spin–orbit coupling. The cell is a periodic bicrystal of 96 atoms, with two equivalent boundaries about 16 Å apart. r²SCAN relaxed its atoms (to 0.01 eV/Å, from a shaken start in place of the program's test for saddles) and its third vector, with the other two held at r²SCAN's bulk lattice. The boundary's energy is the bicrystal's excess over the perfect crystal, on the same k-points in the plane. The work of separation is the energy to part one boundary into two faces in the same repeat, so it has no plastic work and no larger reconstruction. The faces are as the cut leaves them, and may keep part of the boundary. r²SCAN relaxed the faces on a coarser mesh, and their energy is on the bicrystal's. The values in HSE06 and PBEsol are single points on r²SCAN's structures, scaled evenly to each method's own bulk volume. The bicrystal's mesh has 5 k-points, a Gaussian smearing of 0.01 eV is extrapolated to none, and the smooth cutoff's middle is 450 eV in r²SCAN, 300 eV in HSE06 and 450 eV in PBEsol. The search for lower electronic states was on for these energies.", "search": "Potentials only proposed the structures. 1,307 trials, many with annealing, varied the grains' slide and the boundary's number of atoms, in repeats of up to 2 coincidence cells. Most ran on Tersoff's and Kumagai's potentials for silicon, scaled to this lattice, and the learned potential PET-MAD ranked the best. The first two searches, which were independent, ended on the same energy. r²SCAN relaxed 2 candidates, and this is the lowest that ended soundly, or the simplest within 0.003 J/m² plus 0.7% of it. The cut is the weakest that the potential found among 61 flat and wavy ones, with the two weakest compared in r²SCAN.", "lab_check": "Our energies of semiconductors' boundaries have no lab check, as we found no usable measurement in Si or Ge.", "our_tests": "These are of samples from all our crystals. Of 62 boundaries searched again, about three times as long and from other seeds, 4 fell by 3 to 5% in energy and no other by over 1%. In 30, grains 1.7 times as thick changed the energy by 1.3% on average (at most 6.5%), and the excess volume by 0.03 Å (10% of its mean). Relaxing 13 again, with no symmetry and the program's own tolerances and test for saddles, left 12 within 0.5%, while one grain of the other transformed. On six, VASP's r²SCAN was within 3% of our DFT code's in the work of separation, and in the energy within 4%, or 0.003 J/m² for a twin of 0.02.", "doubts": ["Its work of separation is an upper bound, as a larger repeat or a further search may find a weaker cut."], "geometry": {"relation": "The upper grain is the lower one turned by 180° about the boundary's normal.", "disorientation_deg": 23.1, "lower_grain's_directions": {"x": "[11-2]", "y": "[354]"}, "r²SCAN_lattice_constants_A": [5.677, 5.677, 5.677], "in_series": ["symmetric tilt about [11-2], at 23.1° (the tilt angle, which is 0° on (1-10))"]}, "boundary_energy_J_m2": {"r²SCAN": 0.421, "HSE06": 0.42, "PBEsol": 0.357}, "work_of_separation_J_m2": {"r²SCAN": 2.01, "HSE06": 2.0, "PBEsol": 1.88}, "agreement": "The methods agree on the sign of the boundary's energy, and span 15% of r²SCAN's value. The methods agree on the sign of the work of separation, and span 6% of r²SCAN's value.", "r²SCAN_plain_faces": {"about": "r²SCAN relaxed the perfect crystal's slab, 14 Å thick or more and in its smallest repeat, at the flat cut on this plane that the potential found weakest. Where the grains' planes differ, it's the mean of their two slabs. The work to those faces is the work of that cleaving less the boundary's energy.", "work_of_cleaving_the_perfect_crystal_J_m2": 2.4, "work_of_separation_to_those_faces_J_m2": 1.98}, "r²SCAN_form": {"about": "A bond joins atoms within 3.07 Å. An atom is disturbed if its nearest shells, of twelve or more atoms, lie, as a root mean square, over a tenth of the shortest bond from their places in either grain. A hole's radius is the distance from its middle to the nearest nucleus. Counts are for one boundary.", "excess_volume_A3_per_A2": 0.07, "repeat_in_coincidence_cells": 1, "repeat's_area_A2": 69.8, "the_boundary's_plane_is": "no mirror or glide plane", "disturbed_atoms_per_nm2": 30.1, "net_bonds_missing_per_nm2": 0.0, "bonds_cut_in_separation_per_nm2": 10.0, "shortest_distances_A": {"bicrystal": {"Ge–Ge": 2.41}, "bulk": {"Ge–Ge": 2.46}}, "roomiest_hole's_radius_A": {"bicrystal": 2.81, "bulk": 2.46}}, "r²SCAN_sites": {"about": "The 12 most disturbed of the boundary's unlike sites, and then the bulk's.", "columns": ["element", "height_over_the_boundary_A", "in_each_repeat", "bonds", "shortest_bond_A", "mean_bond_A", "voronoi_volume_A3", "bader_charge_e"], "rows": [["Ge", 0.29, 1, 4, 2.42, 2.46, 23.8, -0.02], ["Ge", 0.61, 1, 4, 2.42, 2.45, 23.5, -0.02], ["Ge", -1.68, 1, 4, 2.42, 2.45, 23.3, -0.01], ["Ge", -0.5, 1, 4, 2.42, 2.45, 22.6, -0.02], ["Ge", -1.82, 1, 4, 2.45, 2.46, 24.6, -0.03], ["Ge", -0.69, 1, 4, 2.41, 2.43, 22.0, -0.03], ["Ge", -0.72, 1, 4, 2.43, 2.49, 24.6, 0.02], ["Ge", 1.18, 1, 4, 2.41, 2.42, 21.5, -0.03], ["Ge", 1.29, 1, 4, 2.42, 2.43, 22.1, -0.02], ["Ge", 1.33, 1, 4, 2.45, 2.5, 24.3, 0.02], ["Ge", 2.46, 1, 4, 2.43, 2.45, 23.0, 0.0], ["Ge", -0.89, 1, 4, 2.47, 2.49, 24.1, 0.02], ["Ge", "bulk", null, 4, 2.46, 2.46, 22.9, 0.0]]}, "band_edges_eV": {"about": "The bicrystal's levels are of its sampled k-points alone, which can miss their extremes by tenths of an eV, and a level within about 0.05 eV of an edge can't be told from it. The grains' edges are the perfect crystal's, aligned by the potentials at the atoms in their middles, and where the grains differ, the edge nearer to midgap is taken, and their offset alone narrows the cell's gap. A level beyond its edge, or a gap wider than the crystal's, comes from that sampling or the thin grains, and means only that no level was found in the gap there.", "r²SCAN": {"gap": 0.34, "the_perfect_crystal's_gap": 0.35, "highest_filled_level_over_the_valence_edge": -0.11, "lowest_empty_level_over_the_conduction_edge": -0.12}, "HSE06": {"gap": 0.67, "the_perfect_crystal's_gap": 0.72, "highest_filled_level_over_the_valence_edge": -0.11, "lowest_empty_level_over_the_conduction_edge": -0.15}}, "r²SCAN_other_forms": [{"repeat_in_coincidence_cells": 2, "boundary_energy_J_m2": 0.519, "excess_volume_A3_per_A2": 0.1}], "r²SCAN_structure": {"about": "The relaxed bicrystal, in Cartesian Å. One boundary lies at z = 15.80, and the other at about 0.", "cell": [[6.952, 0.0, 0.0], [-3.476, 10.035, 0.0], [0.0, 0.0, 31.605]], "atoms": ["Ge 0.32 2.01 0.29", "Ge 2.80 2.06 0.61", "Ge 3.01 4.41 1.18", "Ge -1.68 5.27 1.29", "Ge -1.74 7.72 1.33", "Ge 0.62 8.40 1.48", "Ge 4.00 0.73 2.24", "Ge 6.23 1.70 2.46", "Ge -0.61 4.07 3.12", "Ge 1.73 4.81 3.20", "Ge 1.71 7.26 3.42", "Ge 4.03 8.10 3.52", "Ge 0.52 0.44 4.16", "Ge 2.85 1.19 4.38", "Ge 2.89 3.59 4.97", "Ge 5.16 4.47 5.19", "Ge -1.79 6.92 5.41", "Ge 0.55 7.67 5.57", "Ge 4.01 0.01 6.18", "Ge 6.32 0.84 6.31", "Ge -0.61 3.23 6.93", "Ge 1.71 4.00 7.08", "Ge 1.71 6.45 7.38", "Ge 4.00 7.30 7.55", "Ge -2.96 9.69 8.13", "Ge 2.86 0.40 8.32", "Ge 2.87 2.79 8.88", "Ge 5.17 3.64 9.05", "Ge -1.79 6.08 9.35", "Ge 0.54 6.85 9.50", "Ge 0.54 9.23 10.12", "Ge 6.31 0.07 10.26", "Ge -0.63 2.45 10.88", "Ge 1.72 3.17 11.03", "Ge 1.72 5.61 11.26", "Ge 3.99 6.51 11.46", "Ge -2.95 8.91 12.04", "Ge -0.64 9.63 12.26", "Ge 2.88 1.96 12.89", "Ge 5.17 2.89 13.04", "Ge -1.80 5.35 13.26", "Ge 0.57 5.99 13.35", "Ge 0.57 8.37 13.98", "Ge 2.80 9.39 14.12", "Ge 6.29 1.69 14.91", "Ge 1.72 2.28 15.08", "Ge 1.70 4.71 15.12", "Ge 3.88 5.77 15.31", "Ge 3.16 8.02 16.09", "Ge 0.68 7.97 16.41", "Ge 0.47 5.63 16.98", "Ge 5.16 4.77 17.10", "Ge 5.21 2.32 17.13", "Ge 2.85 1.63 17.29", "Ge -0.52 9.30 18.04", "Ge -2.75 8.33 18.26", "Ge 4.09 5.96 18.92", "Ge 1.75 5.22 19.00", "Ge 1.77 2.78 19.22", "Ge -0.55 1.94 19.33", "Ge 2.96 9.60 19.96", "Ge 0.63 8.85 20.18", "Ge 0.59 6.44 20.77", "Ge -1.69 5.56 20.99", "Ge 5.26 3.12 21.21", "Ge 2.92 2.37 21.37", "Ge -0.53 10.03 21.99", "Ge -2.84 9.19 22.12", "Ge 4.09 6.81 22.73", "Ge 1.76 6.03 22.88", "Ge 1.77 3.59 23.18", "Ge -0.53 2.73 23.36", "Ge 6.43 0.35 23.93", "Ge 0.62 9.63 24.12", "Ge 0.60 7.25 24.69", "Ge -1.70 6.40 24.86", "Ge 5.26 3.95 25.16", "Ge 2.93 3.19 25.31", "Ge 2.93 0.80 25.92", "Ge -2.83 9.97 26.06", "Ge 4.11 7.59 26.68", "Ge 1.76 6.87 26.83", "Ge 1.76 4.43 27.06", "Ge -0.51 3.53 27.26", "Ge 6.42 1.13 27.84", "Ge 4.11 0.41 28.06", "Ge 0.60 8.07 28.69", "Ge -1.69 7.15 28.84", "Ge 5.28 4.69 29.07", "Ge 2.91 4.04 29.15", "Ge 2.91 1.67 29.78", "Ge 0.68 0.65 29.92", "Ge -2.81 8.35 30.71", "Ge 1.75 7.75 30.88", "Ge 1.78 5.32 30.92", "Ge -0.40 4.26 31.11"]}, "notes_on_the_results": {"doubts": ["In r²SCAN, HSE06 and PBEsol the cleaved cell is spin-polarised."]}, "run_times": ["search for the boundary's low forms, on Tersoff's potential for silicon (in LAMMPS) and the learned potential PET-MAD: 989 s on 16 vCPUs (AMD EPYC).", "search for the boundary's low forms, on Kumagai's potential for silicon (in LAMMPS) and the learned potential PET-MAD: 945 s on 16 vCPUs (AMD EPYC).", "r²SCAN relaxation of the bulk, in our DFT code (2 atoms): 6 s on 16 vCPUs (AMD EPYC).", "r²SCAN relaxation of one form of the boundary, with single points of it and of the perfect crystal, in our DFT code, 2 runs (96 to 184 atoms): 134 to 206 s each on 16 vCPUs (AMD EPYC, Intel Xeon).", "r²SCAN single points of the bicrystal and the perfect crystal, in our DFT code (96 atoms): 376 s on 16 vCPUs (Intel Xeon).", "search for the weakest cut, on the learned potential PET-MAD (96 atoms): 54 s on 16 vCPUs (Intel Xeon).", "r²SCAN relaxation and single point of the cleaved cell, in our DFT code, 2 runs (96 atoms): 2,004 to 2,866 s each on 16 vCPUs (AMD EPYC, Intel Xeon).", "HSE06 relaxation of the bulk, in our DFT code (2 atoms): 26 s on 16 vCPUs (AMD EPYC).", "HSE06 single points of the bicrystal and the perfect crystal, in our DFT code (96 atoms): 43 s on one H100.", "HSE06 single point of the cleaved cell, in our DFT code (96 atoms): 56 s on one H100.", "PBEsol relaxation of the bulk, in our DFT code (2 atoms): 5 s on 16 vCPUs (AMD EPYC).", "PBEsol single points of the bicrystal and the perfect crystal, in our DFT code (96 atoms): 24 s on one H100.", "PBEsol single point of the cleaved cell, in our DFT code (96 atoms): 25 s on one H100.", "r²SCAN single points of the bicrystal and the perfect crystal, in our DFT code (184 atoms): 27 s on one H100.", "search for the perfect crystal's weakest flat cut, on the learned potential PET-MAD (44 atoms): 39 s on 8 vCPUs (Intel Xeon).", "r²SCAN relaxation and single point of the cleaved cell, in our DFT code (44 atoms): 11 s on one H100."]}